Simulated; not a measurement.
{"property": "ideal tensile strength", "host": "Sn", "host_structure": "white-tin-type", "load": "tension along [1 0 0]", "series": ["Ideal strengths of white-tin-type Sn", "The ideal strength of white-tin-type crystals in tension along [1 0 0]"], "definition": "The crystal is stretched along [1 0 0], which is z, with its atoms and the other five stresses relaxed. The x axis is along [0 1 0]. The ideal strength is the first peak of the true stress against the engineering strain, along a path that keeps the cell's periodicity and the symmetry that the load leaves. It is an upper bound for a crystal with no defects, and real ones usually fail far below it.", "method": "r²SCAN, PBEsol and RPBE each relaxed the crystal and followed its own path, in VASP 6.6.1 (a patched build), in a cell of 2 atoms with 13,824 k-points and Methfessel–Paxton smearing of 0.4 eV. All values are from plane waves to 600 eV and the PAW dataset Sn_d_GW. Stresses were corrected for the basis's Pulay stress. An optimiser of ours relaxed whatever the load's symmetry leaves free, until what was left should change the stress by about 1% or 0.02 GPa, though a point, even the peak, can be some 6% high where the crystal is about to give way. The highest point was then nudged, within that symmetry, and relaxed again more tightly. A fall of under 2% or 0.12 GPa isn't counted as a peak. The peak is the highest calculated point, so its strain can be off by half a step, and its stress can be about 2% low. The runs had no spin. r²SCAN's path was tested near its highest stress, and further back if it was unstable there. The test took the phonons by finite displacements (Phonopy), at the 16 wavevectors of a supercell of 32 atoms with 216 k-points, and long waves in every direction from the elastic constants under that stress. It misses instabilities at other wavevectors, and any that has healed by that strain. Wavevectors are in the conventional cell's reciprocal vectors. There is no spin–orbit coupling, zero-point motion or temperature.", "known_errors": "On the cases calculated so far, the main method missed its check against published measurements, most of them taken from abstracts or at second hand: the limit in tension should be at least the strength of the best whiskers, nanowires and sheets, and was 2.4 times that at the median of 31 axes. But it was over 10% below in 5, mostly fcc metals along [1 1 0], whose measurements are themselves doubtful. Over all, the order was right in 84% of the pairs whose measurements differ by over 30%. In a sample of cases, a finer k-mesh with less smearing moved most peaks by under 1%, but several metals' by up to 7%. Where a curve pauses, the mesh can also decide whether that pause counts as the first peak, and so change the value severalfold. Single points in a second code, our DFT code, on the same structures gave most peak stresses within 2%, and all over 1 GPa within 6%. A metal's first slope is less certain than its peak. ", "doubts": ["Some of these results are doubtful; see the notes after them."], "peak_stress_GPa": {"r2SCAN": 2.51, "PBEsol": 0.53, "RPBE": 0.1}, "agreement": "The methods span 2.41 GPa, or 230% of their mean size.", "strain_at_the_peak_percent": {"r2SCAN": 4.7, "PBEsol": 2.5, "RPBE": 1.75}, "how_the_path_ends": {"r2SCAN": "The stress falls steeply or the crystal gives way between the peak and a strain of 5.0%.", "PBEsol": "The stress falls steeply or the crystal gives way between the peak and a strain of 2.8%. It then rises again, to at least 2.12 GPa at a strain of 5.0%.", "RPBE": "The stress falls steeply or the crystal gives way between the peak and a strain of 1.94%."}, "earlier_instability": "In r²SCAN no tested phonon or long wave is clearly unstable at a strain of 4.4%, where the stress is 99% of its highest.", "peak_stress_over_modulus_under_this_load_r2SCAN": 0.056, "unstrained_crystal": {"space_group": "I4_1/amd (141)", "conventional_cell_to_which_the_indices_refer": {"r2SCAN": {"a_ang": 5.887, "c_ang": 3.192}, "PBEsol": {"a_ang": 5.835, "c_ang": 3.154}, "RPBE": {"a_ang": 6.002, "c_ang": 3.248}}, "modulus_under_this_load_from_the_elastic_constants_r2SCAN_GPa": 45, "the_same_from_a_parabola_through_the_path's_first_three_points_r2SCAN_GPa": 49, "structure_r2SCAN": {"cell_ang": [[2.943, 1.596, -2.943], [-2.943, 1.596, 2.943], [2.943, -1.596, 2.943]], "atoms_ang": ["Sn 0.000 0.000 0.000", "Sn 2.943 0.798 0.000"]}}, "path_r2SCAN": {"columns": ["strain_percent", "stress_GPa", "energy_meV_per_atom", "volume_change_percent", "strain_along_x_percent", "strain_along_y_percent", "the_Sn–Sn_bond_that_stretches_most_ang"], "rows": ["0.0 | 0.0 | 0.0 | 0.0 | 0.0 | 0.0 | 3.05", "1.0 | 0.52 | 0.5 | 0.3 | -0.5 | -0.2 | 3.057", "2.5 | 1.43 | 3.0 | 0.9 | -1.4 | -0.1 | 3.07", "3.8 | 2.16 | 6.8 | 1.4 | -2.4 | 0.1 | 3.088", "4.4 | 2.49 | 9.3 | 1.6 | -3.0 | 0.4 | 3.101", "4.7 | 2.51 | 10.6 | 1.6 | -3.7 | 0.7 | 3.12", "5.0 | 2.21 | 11.6 | 1.4 | -4.9 | 1.5 | 3.222"]}, "tests_of_stability_r2SCAN": {"columns": ["strain_percent", "lowest_phonon", "stiffness_of_the_softest_long_wave_GPa"], "rows": ["4.4 | 0.94 THz at q = (1, 0, 0) | 10.1"]}, "path_PBEsol_strain_percent_and_stress_GPa": "0.0 -0.01; 1.0 0.25; 1.38 0.28; 1.75 0.32; 2.1 0.37; 2.5 0.53; 2.8 0.42", "path_RPBE_strain_percent_and_stress_GPa": "0.0 0.0; 0.5 0.04; 1.0 0.1; 1.38 0.09; 1.75 0.1; 1.94 0.06", "at_the_highest_stress_r2SCAN": {"space_group": "Imma (74)", "stresses_xx_yy_zz_yz_xz_xy_GPa_tension_positive": [-0.01, 0.0, 2.51, 0.0, 0.0, 0.0], "bonds_in_the_cell_with_their_lengths_unstrained_and_here_ang": ["2 Sn–Sn: 3.05 to 3.12", "2 Sn–Sn: 3.05 to 3.10", "2 Sn–Sn: 3.19 to 3.21"], "new_neighbours_ang": ["2 Sn–Sn: 3.42"], "structure": {"cell_ang": [[2.836, 1.607, -3.081], [-2.836, 1.607, 3.081], [2.836, -1.607, 3.081]], "atoms_ang": ["Sn 0.000 -0.248 0.000", "Sn 2.836 1.052 0.000"]}}, "notes_on_the_results": {"doubts": ["The peak in PBEsol and RPBE is under 1.5 GPa. The k-mesh can move a metal's stress by a few tenths of a GPa, so it is rough, and may be a ripple that hides a later peak.", "In RPBE the structure changes abruptly, or the stress dips, just past 1.0% strain and 0.1 GPa, so its highest stress may be another form's.", "The functionals peak at very different strains, so they may not fail in the same way."]}, "run_times": ["r²SCAN relaxation of the crystal, in VASP (2 atoms): 1,141 s on 16 vCPUs (AMD EPYC).", "r²SCAN relaxations along the path, in VASP, 5 runs (2 atoms): 1,090 to 4,436 s each on 16 vCPUs (AMD EPYC, Intel Xeon).", "r²SCAN phonons and stiffness of the unstrained crystal, in VASP (32 atoms): 21,016 s on 32 vCPUs (AMD EPYC).", "r²SCAN phonons and stiffness of the strained crystal, in VASP (32 atoms): 34,198 s on 32 vCPUs (AMD EPYC).", "PBEsol relaxation of the crystal, in VASP (2 atoms): 293 s on 16 vCPUs (AMD EPYC).", "PBEsol relaxations along the path, in VASP, 4 runs (2 atoms): 771 to 1,560 s each on 16 vCPUs (AMD EPYC, Intel Xeon).", "RPBE relaxation of the crystal, in VASP (2 atoms): 143 s on 16 vCPUs (Intel Xeon).", "RPBE relaxations along the path, in VASP, 4 runs (2 atoms): 464 to 1,430 s each on 16 vCPUs (AMD EPYC)."]}